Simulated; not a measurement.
{"formula": "RaTe2O6", "space_group": "Cmcm", "property": "band gap", "method": {"name": "HSE06, without phonons or spin–orbit coupling, but for the values that name the coupling", "program": "dft", "known_error": "In our tests on 150 semiconductors to which it gave 1 to 4 eV, HSE06 missed the measured gap by 0.3 eV on average, and was up to about 1 eV too narrow in ionic ones."}, "notes": ["The change that spin–orbit coupling makes to the gap is from HSE06 made self-consistent with it.", "Coordinates of k are in the reciprocal axes of the conventional cell.", "The remaining notes are on the crystal's structure and ground state.", "Nearly all the compounds of Ra from which the hull is built are copies of like elements' compounds, so a missing competing phase is likelier than usual."], "structure": {"cell": {"a": 5.632, "b": 13.166, "c": 7.372}, "sites": [["Ra", "4c", 0, 0.2806, 0.25], ["Te", "4a", 0, 0, 0], ["Te", "4c", 0, 0.5832, 0.25], ["O", "4c", 0, 0.7221, 0.25], ["O", "4c", 0, 0.9525, 0.25], ["O", "16h", 0.2355, 0.1023, 0.0461]], "relaxed_in": "r²SCAN", "starting_structure": "a guess, made by putting other elements into another crystal's structure, with its cell estimated from like compounds, by learned potentials and a fit to DFT's volumes"}, "values": {"band_gap_eV": 3.31, "gap_type": "indirect", "valence_top_at": "zone-boundary point k = (0.5, 0.5, 0)", "conduction_bottom_at": "Γ", "least_direct_gap_eV": 3.96, "least_direct_gap_at": "Γ", "band_gap_with_spin_orbit_eV": 3.31, "least_direct_gap_with_spin_orbit_eV": 3.96}, "ground_state": {"method": "r²SCAN", "program": "dft", "energy_above_hull_meV_per_atom": 0, "band_gap_eV": 2.5, "band_gap_with_spin_orbit_eV": 2.51, "magnetic_order": "none"}, "run_times": {"this_property": ["HSE06 single point with band energies, 2 runs (18 atoms): 21 s (45 k-points, bands at 4 k-points) and 21 s (3×3×3 k-mesh, bands at 1 k-point) on 32 vCPUs (Intel Xeon).", "HSE06+SOC single point with band energies (18 atoms, 3×3×3 k-mesh, bands at 1 k-point): 9.0 min on 32 vCPUs (Intel Xeon).", "Together these used 5.2 vCPU-hours."]}}